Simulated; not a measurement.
{"title": "Ordered monolayers of R–PO(OH)₂ (R = undecyl) on bare Ta(110)", "method": "Plane-wave PAW DFT in VASP 6.6.1, at 0 K with no vibrations. rev-vdW-DF2 relaxed the structures, and r²SCAN+rVV10, optB88-vdW and BEEF-vdW are single points on those. The three vdW-DFs use VASP's recommended PAW datasets at 500 eV, and r²SCAN+rVV10 harder ones at 600 eV. The single points have real-space projectors, a dipole correction and on a metal a finer mesh of k-points than the relaxations. Smearing is Gaussian, of 0.15 eV on a metal and otherwise 0.03, and energies are extrapolated to none. At each density, rigid molecules with extended chains were packed from random starts, the learned potential PET-MAD-S with D3 relaxed and varied the best of those, and DFT relaxed the lowest few. The free molecule is the lowest of up to four conformers, with its chain extended. A second search on the potential began from the lowest arrangements of the heads and their protons that it had found with ethyl tails.", "known_errors": "This kind of calculation missed our marks against measured monolayers, each of which was compared at its measured density, or else at the one with the lowest energy per molecule. For 33 layers the change of work function was off by 0.5 to 0.6 eV (69 to 87%, by the functional), mostly too negative, which is about as poor as guessing one value. Only 8 of those were measured from a clean face, and there rev-vdW-DF2 was off by 0.4 eV (56%). The tilts of 22 were off by 23° (109%), mostly too large. The thicknesses of 13 were off by 18%, and the densities of 18 by 19%, both mostly too small. The energies are unchecked. A second, harder search of 55 random layers found a packing over 0.1 eV lower for 3 of them, by up to 0.3 eV (16%). It moved their changes of work function, which depend strongly on the packing, by about 0.14 eV (12%) on average, and by up to 1.6 eV. Finer k-points moved 16 layers' energies by at most 0.02 eV (0.3% on average). The layer is a perfect crystal with at most three molecules in its cell, on a flat face. So small a cell can space the heads unevenly, which overstates a layer's crowding. A real layer has disordered chains, domains and pinholes, and may rebuild the face, as thiolates do on Cu, Ag and Au by binding adatoms. The search started from the stated form of the head, with acidic protons free to move, so another form may be lower. No barrier to forming the layer, or to its falling apart, was calculated. The energies leave out the entropy that a gas loses on binding, and any solvent, so they don't by themselves say which density forms. ", "face": {"name": "bare Ta(110)", "made": "The slab was cut from the bulk crystal, with 4 atomic layers. The lowest 2 are held at the bulk's places. It keeps the lattice constants of r²SCAN+rVV10, and was relaxed again in each layer's own cell."}, "molecule": {"formula": "C₁₁H₂₅O₃P", "smiles": "OP(=O)(O)CCCCCCCCCCC", "R": "undecyl"}, "equation": "R–PO(OH)₂ → RPO₃H* + ½ H₂", "notation": "* marks what is on the face, and a negative energy is downhill from the clean face and the gas. A tilt is from the face's normal, and the thickness runs from the clean face's highest atom to each molecule's highest, both other than H, and is averaged over the cell's molecules. The change of work function is that of the vacuum level over the face, against that under the slab.", "layers": [{"molecules_per_nm²": 5.21, "area_per_molecule_Å²": 19.2, "molecules_in_the_cell": 2, "k_points": "5×9", "energy_of_the_equation_per_molecule_eV": {"rev-vdW-DF2": -3.82, "r²SCAN+rVV10": -4.12, "optB88-vdW": -4.33, "BEEF-vdW": -3.07}, "energy_per_area_in_rev-vdW-DF2_eV_per_nm²": -19.9, "change_of_work_function_eV": {"rev-vdW-DF2": -2.79, "r²SCAN+rVV10": -2.99, "optB88-vdW": -2.75, "BEEF-vdW": -2.72}, "work_function_of_the_clean_slab_eV": {"rev-vdW-DF2": 5.02, "r²SCAN+rVV10": 5.0, "optB88-vdW": 4.99, "BEEF-vdW": 5.01}, "tilt_of_each_tail_degrees": [25, 25], "thickness_Å": 16.0, "gauche_bonds_within_the_cell's_tails": 0, "each_molecule's_bonds_to_the_face_Å": ["O–Ta 2.20, O–Ta 2.22", "O–Ta 2.23, O–Ta 2.28, O–Ta 2.34, O–Ta 2.35"], "packings_relaxed_with_the_potential": 236, "DFT's_other_packings_above_it_eV_per_molecule": [0.2, 0.24, 0.35]}, {"molecules_per_nm²": 4.35, "area_per_molecule_Å²": 23.0, "molecules_in_the_cell": 1, "k_points": "8×10", "energy_of_the_equation_per_molecule_eV": {"rev-vdW-DF2": -3.89, "r²SCAN+rVV10": -4.11, "optB88-vdW": -4.41, "BEEF-vdW": -3.48}, "energy_per_area_in_rev-vdW-DF2_eV_per_nm²": -16.9, "change_of_work_function_eV": {"rev-vdW-DF2": -2.49, "r²SCAN+rVV10": -2.69, "optB88-vdW": -2.46, "BEEF-vdW": -2.41}, "work_function_of_the_clean_slab_eV": {"rev-vdW-DF2": 4.98, "r²SCAN+rVV10": 5.01, "optB88-vdW": 4.99, "BEEF-vdW": 5.01}, "tilt_of_each_tail_degrees": [37], "thickness_Å": 14.8, "gauche_bonds_within_the_cell's_tails": 0, "each_molecule's_bonds_to_the_face_Å": ["O–Ta 2.10, O–Ta 2.16"], "packings_relaxed_with_the_potential": 236, "DFT's_other_packings_above_it_eV_per_molecule": [0.01, 0.21]}, {"molecules_per_nm²": 3.72, "area_per_molecule_Å²": 26.8, "molecules_in_the_cell": 2, "k_points": "4×9", "energy_of_the_equation_per_molecule_eV": {"rev-vdW-DF2": -3.96, "r²SCAN+rVV10": -4.25, "optB88-vdW": -4.43, "BEEF-vdW": -3.38}, "energy_per_area_in_rev-vdW-DF2_eV_per_nm²": -14.7, "change_of_work_function_eV": {"rev-vdW-DF2": -2.36, "r²SCAN+rVV10": -2.54, "optB88-vdW": -2.34, "BEEF-vdW": -2.3}, "work_function_of_the_clean_slab_eV": {"rev-vdW-DF2": 5.02, "r²SCAN+rVV10": 5.0, "optB88-vdW": 4.98, "BEEF-vdW": 5.0}, "tilt_of_each_tail_degrees": [49, 49], "thickness_Å": 12.7, "gauche_bonds_within_the_cell's_tails": 0, "each_molecule's_bonds_to_the_face_Å": ["O–Ta 2.27, O–Ta 2.27, O–Ta 2.29, O–Ta 2.30", "O–Ta 2.17, O–Ta 2.19"], "packings_relaxed_with_the_potential": 234, "DFT's_other_packings_above_it_eV_per_molecule": [0.09, 0.22, 0.29]}], "between_the_densities": {"molecules_per_nm²_with_the_lowest_energy_per_molecule": {"rev-vdW-DF2": 3.72, "r²SCAN+rVV10": 3.72, "optB88-vdW": 3.72, "BEEF-vdW": 4.35}, "one_density_is_within_0.05_eV_of_the_lowest_in_every_method": false, "energy_of_each_added_molecule_eV": {"from 3.72 to 4.35 per nm²": {"rev-vdW-DF2": -3.5, "r²SCAN+rVV10": -3.3, "optB88-vdW": -4.3, "BEEF-vdW": -4.1}, "from 4.35 to 5.21 per nm²": {"rev-vdW-DF2": -3.5, "r²SCAN+rVV10": -4.2, "optB88-vdW": -3.9, "BEEF-vdW": -1.0}}, "note": "An added molecule's energy is a small difference between two layers, which magnifies their errors several times."}, "structure_of_one_layer": {"molecules_per_nm²": 4.35, "cell_Å": [[4.754, 2.689, 0.0], [-3.803, 2.689, 0.0], [0.0, 0.0, 42.0]], "atoms_Å": ["Ta 0.95 1.34 1.00 held", "Ta 1.90 2.69 3.33 held", "Ta -1.90 1.34 5.66", "Ta -0.95 2.69 8.13", "Ta 0.00 4.03 1.00 held", "Ta 0.00 0.00 3.33 held", "Ta 0.97 1.37 5.65", "Ta 1.92 2.71 8.10", "Ta -1.90 1.34 1.00 held", "Ta -0.95 2.69 3.33 held", "Ta -0.01 4.01 5.65", "Ta 0.00 0.00 7.73", "O 1.80 2.85 10.25", "P 0.46 3.02 11.01", "O -0.77 2.56 10.22", "O 0.25 4.53 11.45", "C 0.62 2.05 12.51", "C -0.62 2.02 13.41", "C -0.45 0.99 14.53", "C -1.63 0.92 15.51", "C -1.45 -0.17 16.56", "C -2.60 -0.26 17.56", "C -2.40 -1.36 18.61", "C -3.55 -1.47 19.61", "C -3.32 -2.55 20.67", "C -4.49 -2.70 21.65", "C -4.26 -3.79 22.70", "H -0.52 4.98 10.98", "H 1.50 2.42 13.06", "H 0.86 1.03 12.16", "H -0.80 3.02 13.84", "H -1.51 1.77 12.81", "H -0.30 -0.01 14.07", "H 0.47 1.20 15.09", "H -2.57 0.75 14.95", "H -1.76 1.90 16.00", "H -1.33 -1.15 16.05", "H -0.50 -0.00 17.10", "H -3.55 -0.44 17.02", "H -2.72 0.71 18.07", "H -1.45 -1.18 19.15", "H -2.27 -2.34 18.09", "H -4.49 -1.68 19.07", "H -3.70 -0.49 20.11", "H -3.14 -3.53 20.17", "H -2.40 -2.33 21.23", "H -4.67 -1.73 22.16", "H -5.41 -2.92 21.08", "H -3.37 -3.57 23.31", "H -4.10 -4.77 22.22", "H -5.12 -3.89 23.38"]}, "run_times": ["rev-vdW-DF2 relaxation of a molecule in VASP, with the learned potential PET-MAD-S choosing the steps, 4 runs (40 atoms): 436 to 760 s each on 32 vCPUs (AMD EPYC).", "single points of a molecule in VASP, in rev-vdW-DF2, optB88-vdW, BEEF-vdW (40 atoms): 299 s on 32 vCPUs (Intel Xeon).", "single points of a molecule in VASP, in r²SCAN+rVV10 (40 atoms): 511 s on 32 vCPUs (AMD EPYC).", "rev-vdW-DF2 relaxation of a molecule in VASP, with the learned potential PET-MAD-S choosing the steps (2 atoms): 160 s on 8 vCPUs (AMD EPYC).", "single points of a molecule in VASP, in rev-vdW-DF2, optB88-vdW, BEEF-vdW (2 atoms): 206 s on 8 vCPUs (AMD EPYC).", "single points of a molecule in VASP, in r²SCAN+rVV10 (2 atoms): 183 s on 8 vCPUs (AMD EPYC).", "search over packings with the learned potential PET-MAD-S and D3, 12 runs (44 to 106 atoms): 200 to 906 s each on 32 vCPUs (AMD EPYC, Intel Xeon).", "rev-vdW-DF2 relaxation in VASP, with the learned potential PET-MAD-S choosing the steps, 12 runs (51 to 106 atoms): 873 to 5,648 s each on 32 vCPUs (AMD EPYC, Intel Xeon).", "rev-vdW-DF2 relaxation in VASP, with the learned potential PET-MAD-S choosing the steps, 7 runs (12 to 28 atoms): 560 to 1,429 s each on 16 vCPUs (AMD EPYC, Intel Xeon).", "single points in VASP, in rev-vdW-DF2, optB88-vdW, BEEF-vdW, 3 runs (51 to 106 atoms): 1,937 to 5,610 s each on 32 vCPUs (AMD EPYC, Intel Xeon).", "single points in VASP, in r²SCAN+rVV10, 6 runs (12 to 106 atoms): 2,560 to 6,867 s each on 32 vCPUs (AMD EPYC).", "single points in VASP, in rev-vdW-DF2, with spin, 3 runs (51 to 106 atoms): 719 to 1,712 s each on 32 vCPUs (AMD EPYC, Intel Xeon).", "single points in VASP, in rev-vdW-DF2, optB88-vdW, BEEF-vdW, 3 runs (12 to 28 atoms): 1,809 to 4,325 s each on 16 vCPUs (AMD EPYC).", "search over packings with the learned potential PET-MAD-S and D3, 6 runs (24 to 51 atoms): 95 to 427 s each on 16 vCPUs (AMD EPYC, Intel Xeon)."]}